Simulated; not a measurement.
{"formula": "SrPt2S3", "space_group": "P4_12_12", "property": "orbital make-up of the electronic states", "method": {"name": "r²SCAN, with Löwdin's projections of the states", "program": "our DFT code", "known_error": "In our tests on 61 crystals, our DFT code and VASP agreed within 0.05 eV on a centre and 1 point on a share nine times in ten, but another choice of orbitals often changes a share by 10 to 60% of itself, and typically moves a centre by 0.1 eV, or by 0.3 for an early metal's d and 0.7 for a metal's p."}, "notes": ["Our DFT code projects the states on free atoms' orbitals, made orthogonal by Löwdin's method, and our own script averages over energy, so counts and shares are approximate.", "A shell's centre is the mean energy of the middle 80% of its filled states, over all its element's atoms, and its marks are the means around their 10% and 90% points. Its count includes its share of the bonds, so a formally empty shell has one too.", "Energies are from the valence-band top, and states are counted down to −12 eV, or −17 for S 3p. A shell may have gaps between its marks, so its centre is a mean and needn't be a level. Weight in a distant band can pull a mark far out, and the centre too.", "The shares of the highest filled and the lowest empty state are means over any states that are degenerate with them. Those within 0.3 eV can differ, since a flatter band nearby can outweigh that state.", "The rest of the states lies in shells that aren't named, such as most elements' outer s, or in no orbital, as between the atoms. Most metals' empty p shells aren't projected on, so their neighbours' counts and shares take in part of that weight.", "The empty d shell of Sr is projected on for the shares, and not for the counts.", "The d shell of Sr is wide enough to take in part of the neighbours' states, so its weight in the filled states can be too high.", "These states are calculated without spin–orbit coupling, which would split Pt 5d.", "The remaining notes are on the crystal's structure and ground state.", "The gap in r²SCAN is typically 20 to 30% too narrow, by our tests."], "values": {"filled_shells": {"Pt 5d": {"electrons_per_atom": 8.7, "centre_eV": -2.87, "lower_mark_eV": -5.8, "upper_mark_eV": -1.0}, "S 3p": {"electrons_per_atom": 4.7, "centre_eV": -3.49, "lower_mark_eV": -6.6, "upper_mark_eV": -0.8}}, "shares_within_0.3_eV_of_the_valence_band_top_percent": {"S 3p": 50, "Pt 5d": 40, "Sr 4d": 6, "the rest": 3}, "shares_within_0.3_eV_of_the_conduction_band_bottom_percent": {"Pt 5d": 38, "S 3p": 30, "Sr 4d": 8, "the rest": 24}, "shares_of_the_highest_filled_state_percent": {"S 3p": 57, "Pt 5d": 39, "Sr 4d": 2, "the rest": 2}, "shares_of_the_lowest_empty_state_percent": {"Pt 5d": 41, "S 3p": 28, "Sr 4d": 3, "the rest": 27}}, "structure": {"cell": {"a": 6.759, "c": 12.145}, "sites": [["Sr", "4a", 0.1903, 0.1903, 0], ["Pt", "8b", 0.0013, 0.2478, 0.376], ["S", "4a", 0.7473, 0.7473, 0], ["S", "8b", 0.1568, 0.2509, 0.7494]], "relaxed_in": "r²SCAN", "starting_structure": "a guess, made by putting other elements into another crystal's structure, and relaxing or resizing it with learned potentials"}, "ground_state": {"method": "r²SCAN", "program": "our DFT code", "energy_above_hull_meV_per_atom": 86, "magnetic_order": "none"}, "run_times": {"this_property": ["Our DFT code, r²SCAN single point with density of states, 2 runs (24 atoms, 48 k-points, 320-point k-mesh for the density of states): 1.8 to 2.0 min each on 16 vCPUs (Intel Xeon).", "Of these, the runs added for the analysis of the shells (methods run: r²SCAN) used 33 vCPU-minutes.", "Of these, the runs added for the analysis of the band edges (methods run: r²SCAN) used 28 vCPU-minutes.", "A calculation may also rest on runs that weren't added for it."]}}